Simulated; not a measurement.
{"formula": "Sr2GdO4", "space_group": "Pbam", "property": "orbital make-up of the electronic states", "method": {"name": "r²SCAN, with Löwdin's projections of the states", "program": "our DFT code", "known_error": "In our tests on 61 crystals, our DFT code and VASP agreed within 0.05 eV on a centre and 1 point on a share nine times in ten, but another choice of orbitals often changes a share by 10 to 60% of itself, and typically moves a centre by 0.1 eV, or by 0.3 for an early metal's d and 0.7 for a metal's p."}, "notes": ["Our DFT code projects the states on free atoms' orbitals, made orthogonal by Löwdin's method, and our own script averages over energy, so counts and shares are approximate.", "A shell's centre is the mean energy of the middle 80% of its filled states, over all its element's atoms, and its marks are the means around their 10% and 90% points. Its count includes its share of the bonds, so a formally empty shell has one too.", "What a shell has below the lowest energy that is counted, as in the 2s bands of N, O and F, is left out, so its count can be short.", "r²SCAN puts Gd's filled 4f states about 3 eV too high, and its empty ones too low.", "Energies are from the Fermi level, and states are counted down to −12 eV. A shell may have gaps between its marks, so its centre is a mean and needn't be a level. Weight in a distant band can pull a mark far out, and the centre too.", "Densities of states are of both spins, and are converged to about 5%, except beside narrow peaks and in dips. Those at the Fermi level are averaged over about 0.1 eV, so beside a steep edge they take in its tail.", "The rest of the states lies in shells that aren't named, such as most elements' outer s, or in no orbital, as between the atoms. Most metals' empty p shells aren't projected on, so their neighbours' counts and shares take in part of that weight.", "The empty d shell of Sr is projected on for the shares, and not for the counts.", "The d shells of Sr and Gd are wide enough to take in part of the neighbours' states, so their weight in the filled states and at the Fermi level can be too high.", "These states are calculated without spin–orbit coupling, which would split Gd 4f.", "The remaining notes are on the crystal's structure and ground state.", "Without a U, r²SCAN can turn an insulating oxide or halide with moments into a metal.", "r²SCAN can give a metal moments that are too large, or that the real one lacks, and can choose the wrong order."], "values": {"filled_shells": {"Gd 5d": {"electrons_per_atom": 1.3, "centre_eV": -2.07, "lower_mark_eV": -2.9, "upper_mark_eV": -1.2}, "Gd 4f": {"electrons_per_atom": 7.0, "centre_eV": -2.5, "lower_mark_eV": -2.8, "upper_mark_eV": -1.8}, "O 2p": {"electrons_per_atom": 5.0, "centre_eV": -1.57, "lower_mark_eV": -2.7, "upper_mark_eV": -0.6}}, "states_at_the_fermi_level_per_eV_per_atom": 0.31, "mean_states_per_eV_per_atom_in_ranges_from_the_fermi_level": {"−1.5 to 0 eV": 1.04, "−0.3 to 0 eV": 0.41, "0 to 0.3 eV": 0.4, "0 to 1.5 eV": 0.095}, "shares_at_the_fermi_level_percent": {"O 2p": 85, "Gd 4f": 9, "Sr 4d": 3, "the rest": 3}, "states_at_the_fermi_level_per_eV_per_atom_of_its_element": {"Sr 4d": 0.028, "Gd 5d": 0.01, "Gd 4f": 0.19, "O 2p": 0.45}}, "structure": {"cell": {"a": 6.186, "b": 10.09, "c": 3.607}, "sites": [["Sr", "4g", 0.0685, 0.3221, 0], ["Gd", "2b", 0, 0, 0.5], ["O", "4g", 0.2278, 0.0477, 0], ["O", "4h", 0.1432, 0.8018, 0.5]], "relaxed_in": "r²SCAN", "starting_structure": "a guess, made by putting other elements into another crystal's structure, and relaxing or resizing it with learned potentials"}, "ground_state": {"method": "r²SCAN", "program": "our DFT code", "energy_above_hull_meV_per_atom": 80, "magnetic_order": "ferromagnetic"}, "notes_on_the_results": {"notes": ["Within 1.5 eV of the Fermi level the density of states, per eV and atom and averaged over about 0.1 eV, is highest (1.63) at −1.00 eV. It stays above half of that from −2.88 to −0.58 eV. Within 1.5 eV of the Fermi level it is lowest (0.000) at the upper end of that range."]}, "run_times": {"this_property": ["Our DFT code, r²SCAN single point with density of states, 2 runs (14 atoms, 240 k-points, 1,386-point k-mesh for the density of states, spin-polarised): 77 to 85 s each on 16 vCPUs.", "Of these, the runs added for the analysis of the shells (methods run: r²SCAN) used 21 vCPU-minutes.", "Of these, the runs added for the analysis of the Fermi level (methods run: r²SCAN) used 23 vCPU-minutes.", "A calculation may also rest on runs that weren't added for it."]}}